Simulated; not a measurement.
{"formula": "Fr2Tl3Sb", "space_group": "C2/c", "property": "plasma frequency and Fermi velocity", "method": {"name": "r²SCAN", "program": "The DFT code and BoltzTraP2 26.3.1", "known_error": "In our tests on 28 metals, its plasma frequencies missed the measured ones by 13% in the median and were mostly too high, most of all in the magnets Fe and FeSn, at 1.7 and 2.6 times the measured."}, "notes": ["BoltzTraP2 interpolated the bands from 6656 irreducible k-points. The sums over the Fermi surface are at 300 K, without spin–orbit coupling. The plasma frequency is Drude's, unscreened. All electrons are taken to have one mean free path λ, which isn't calculated. Correlations that make electrons heavier are left out.", "The remaining notes are on the crystal's structure and ground state.", "Nearly all the compounds of Fr from which the hull is built are copies of like elements' compounds, so a missing competing phase is likelier than usual."], "caution": "Some of these results are doubtful; see the notes after them.", "values": {"plasma_frequency_eV": 2.08, "rms_fermi_velocity_1e5_m_per_s": 4.48, "resistivity_times_mean_free_path_1e-16_ohm_m2": 58.3, "lowest_plasma_frequency_eV": 0.45, "highest_plasma_frequency_eV": 3.43, "resistivity_times_mean_free_path_along_best_axis_1e-16_ohm_m2": 22.9, "resistivity_times_mean_free_path_along_worst_axis_1e-16_ohm_m2": 504}, "structure": {"cell": {"a": 15.297, "b": 8.195, "c": 9.106, "beta": 107.25}, "sites": [["Fr", "8f", 0.1573, -0.0041, 0.0794], ["Tl", "4e", 0, 0.6914, 0.25], ["Tl", "8f", 0.1177, 0.503, 0.558], ["Sb", "4e", 0, 0.3164, 0.25]], "relaxed_in": "r²SCAN", "starting_structure": "a guess, made by putting other elements into another crystal's structure, with its cell estimated from like compounds, by learned potentials and a fit to DFT's volumes"}, "ground_state": {"method": "r²SCAN", "program": "dft", "energy_above_hull_meV_per_atom": 14, "magnetic_order": "none"}, "notes_on_the_results": {"notes": ["The plasma frequency is 3.43 eV along c, 1.00 along b and 0.45 normal to the bc plane, with a root mean square of 2.08. On their own k-mesh, these sums have 0.37 states per eV and atom at the Fermi level.", "The resistivity times λ is 22.9 × 10⁻¹⁶ Ω m² along c, 174 along b and 504 normal to the bc plane, with a harmonic mean of 58.3.", "Its free electrons move almost only along one direction. Such a metal often opens a gap by a Peierls distortion, which needs a larger cell or less symmetry than the relaxation allows."]}, "run_times": {"this_property": ["r²SCAN single point with band energies, 13 runs (12 atoms, 96 k-points): from 28 s (bands at 40 k-points) to 13 min (bands at 2,218 k-points) on 16 vCPUs, summing to 52 min.", "BoltzTraP2, band interpolation and Boltzmann transport, 5 runs (12 atoms, 5 bands): from 3 s (40 irreducible k-points) to 25 s (2,240 irreducible k-points) on 4 vCPUs (AMD EPYC), summing to 38 s.", "BoltzTraP2, band interpolation and Boltzmann transport (12 atoms, 5 bands, 6,656 irreducible k-points): 1.9 min on 32 vCPUs (AMD EPYC).", "Together these used 15 vCPU-hours."]}}